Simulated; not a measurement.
{"film": "amorphous In–Sn oxide (In:Sn = 5:1)", "defect": "an oxygen vacancy", "series": "Oxygen vacancies in amorphous In–Sn oxide (In:Sn = 5:1), from site to site", "method": "Plane-wave PAW DFT in our DFT code, at the one k-point (¼, ¼, ¼) and at the film's own fixed lattice. r²SCAN found the structures, with the middle of a smooth cutoff at 330 eV in the searches and then at 540 eV. HSE06, DD-PBE0 and HISS are single points at those structures, at 510 eV. DD-PBE0 has 1/ε∞ = 0.242 of exact exchange, by the film's calculated ε∞, and HISS is a double range-separated hybrid. An even number of electrons was relaxed without spin, and then tested for a lower magnetic state in r²SCAN, but in the hybrids only at saddles with a narrow gap. \"HSE06, relaxed\" is no single point, but has each structure converged again in HSE06. At each charge DFT relaxed starting structures about the site, and for a full shell that stayed there a learned potential proposed more. The lowest form at the site was taken, which needn't be the lowest in the cell. Where hops were searched, it then settled, step by step, into any lower minimum that it reaches with its electrons kept, either over less than 0.2 eV or, if that minimum is no hop away, by a way no higher than its lowest hop. Values are for the settled form unless they say otherwise. A vacancy lies at that O site of the perfect film which is left over when all O are matched to those by the least movement, so it can move while trapped electrons stay on some of the same metals. An ionised one often settles at another site, and its main level then includes that move. Annealing, which wasn't done, would let an ionised one find lower sites and the glass close up further about it, and so raise its levels. Where no other start held two electrons, some moved metals or an O by 1 to 3 Å to make room for them, and how fast such a form arises is unknown. A hop moves an O or H by over 1.5 Å to another site, or changes what an H is bonded to. It keeps any trapped electrons at every minimum and saddle on its way, and in r²SCAN has a barrier back of at least 0.15 eV. Its barrier is r²SCAN's highest saddle over the start, with no zero-point energy or correction for images. Where it has several, those within 0.1 eV of that one were tested too, and some lower ones, as where its prefactor is large. Its rate adds the waiting time over any of them that lengthens the wait by a quarter or more in some method. An untested one may still be the slowest. A rate is along that one way, and counts no time in any minimum but the start. A hop's end may fall further. A single hop may be undone, so these aren't the activation energies of diffusion. Climbing-image nudged elastic bands (NEBs) ran towards the likeliest neighbouring minima. A saddle was sought at each hump, and any that converged was relaxed down both sides, until saddles, or NEBs with no hump, joined the two ends, or a few rounds had run. The lowest hops found are given, with each sort of end in turn. Rates are from harmonic transition-state theory with quantum modes and no thermal expansion, times Skodje and Truhlar's tunnelling factor for a parabolic barrier. A prefactor is one saddle's rate divided by exp(−barrier/kT), so it includes the zero-point energy, which the barrier leaves out. Every method's rate has r²SCAN's prefactor, in which any other mode within 15 cm⁻¹ of zero counts as 15. The modes are the whole cell's, at the lower cutoff. Structures and charges are r²SCAN's. A metal counts as bonded to O and to H within 2.65 and 2.45 Å for In and 2.6 and 2.35 Å for Sn. A bond to O is broken or made if it passes that by 0.15 Å on both sides. Coordinates are in Å from the O, the vacant site, the H or the middle of two H.", "film's_making": "The film is modelled by 6 cubic and periodic cells of 155 atoms, with no surface and no hydrogen of their own. They're fully oxidised (In at +3, Sn at +4), so no cation dopes them, and they have no carriers. A learned potential cooled each from a melt, at 30 K/ps from 1,900 to 700 K, at no pressure. Its cations began mixed at random, and cells so small can't show whether they would separate. 3 more of this film's cells were dropped for beginning to crystallise. r²SCAN relaxed the cells to zero pressure, though a cube keeps a shear stress, mostly of 1 to 2 GPa, and aged them: it put a vacancy (neutral, and +2) or a proton at each O, or a hydride beside each metal atom, relaxed, undid that and relaxed again, and kept forms that were over 0.04 eV lower with no O–O or metal–metal bond. A wider search can still find lower ones. A sputtered or ALD film isn't made so, and its structure may differ.", "known_errors": "A random sample of defects was repeated, across some tens of amorphous oxides of In or Sn with various other cations. At the same structures, 55 r²SCAN barriers differed in VASP by 0.04 eV (root mean square; 5% of their mean). Against the RPA at the same structures, 227 barriers differed by 14% of their mean in r²SCAN, 8% in HSE06, 7% in DD-PBE0 and 18% in HISS (root mean squares). On average r²SCAN's were 7% lower, and HISS's 7% higher. The following tests are of the same methods in amorphous In–Ga–Zn oxides, and not in this film. At 34 sites r²SCAN's search was repeated with twice the effort and another seed. Of their 50 lowest barriers, 37 stayed within 0.05 eV. The rest moved by a median of 24%, and three several-fold, mostly as the defect began in another form. At the full cutoff and with opposite finite differences, 12 hops' r²SCAN prefactors moved by 0.08 of a decade (root mean square; 20%), but the harmonic approximation itself wasn't tested. Converged again in cells eight times as large, in r²SCAN at the lower cutoff, 61 barriers moved by 0.10 eV (root mean square; 12% of their mean), and most where the defect rearranges the film widely. Nine more had saddles whose filled level lay over r²SCAN's conduction edge or within 0.3 eV of it, and at least four of those ionised. Even with their electrons kept at the defect, the nine fell by 25% on average (17% in HSE06 at those structures), and two by over 75%. ", "lab_check": "Nothing that this method gives for defects in this film has been checked against measurements. Against six measured amorphous oxides with Sn or Mg, HSE06's gaps were on average 31% too narrow, and HISS's and DD-PBE0's 12 and 15% off (root mean squares). What follows is of the same method in oxides of In, Ga and Zn alone. We found no measured barrier or rate that is known to be this defect's, so these values are unchecked. Models of films' anneals and transistors' drift that were built on like calculations have missed their tests against measurements.", "cell": {"atoms": "In50 Sn10 O95", "side_Å": 12.63, "film's_density_g/cm³": 6.92}, "site": "cell 1, site 144 (In3Sn), an O that was chosen at random, apart from its cell's others", "charges": [{"charge": "+2", "start": {"vacant_O_site_in_the_perfect_film": {"its_metals_(and_how_many_O_each_has)": "Sn at 2.08 Å (6 O), In at 2.09 Å (6 O), In at 2.12 Å (6 O), In at 2.55 Å (6 O)", "Bader_charge_e": -1.31, "electron's_potential_energy_over_the_mean_at_O_eV": 0.01}}, "search": "13 relaxations at neighbouring places, 20 NEBs and 21 saddles", "hops": [{"hop": "the vacancy moves", "saddles_on_the_way": 2, "at_the_highest": "a rearrangement on the way", "film's_change": {"furthest_move": "O by 1.68 Å", "move_over_0.5_Å": "19 O, 5 In and 3 Sn", "bonds_broken": "13 In–O and 2 Sn–O", "bonds_made": "10 In–O and 3 Sn–O"}, "saddle": {"its_unstable_mode_moves_most": "In", "moving_O's_metals": "In at 2.07 Å (6 O), In at 2.11 Å (5 O), In at 2.20 Å (5 O)", "atoms_within_3.5_Å_of_the_moving_O_xyz": "O 0.00 0.00 0.00; In 0.58 -0.20 -1.98; In -0.07 -1.77 1.15; In -0.86 1.30 1.56; O -1.94 -0.61 1.40; In -2.78 -0.12 -0.56; O 2.36 -1.03 -1.22; O 2.25 1.75 0.85; O -1.71 0.06 -2.45; O 0.30 2.01 -2.21; O 1.88 -1.27 1.97; O -2.37 1.89 -0.54; In 3.08 -0.09 0.47; O -0.11 3.13 0.85; In 1.36 2.90 -0.59; O 0.26 -3.35 -0.39", "imaginary_wavenumber_cm⁻¹": 77}, "end": {"metals_about_the_emptied_site": "In3Sn"}, "end_over_the_start_eV": {"r²SCAN": 0.07, "HSE06": 0.07, "DD-PBE0": 0.07, "HISS": 0.02}, "barrier_eV": {"r²SCAN": 1.14, "HSE06": 1.11, "DD-PBE0": 1.11, "HISS": 1.04}, "barrier's_range_across_methods": {"eV": 0.1, "percent_of_their_mean": 9}, "zero-point_change_eV": 0.02, "rates": {"100 °C": {"prefactor_THz": 0.73, "log10_of_the_rate_per_second": {"r²SCAN": -3.5, "HSE06": -3.1, "DD-PBE0": -3.1, "HISS": -2.2}, "range_in_decades": 1.3}, "250 °C": {"prefactor_THz": 0.84, "log10_of_the_rate_per_second": {"r²SCAN": 1.0, "HSE06": 1.3, "DD-PBE0": 1.3, "HISS": 1.9}, "range_in_decades": 0.9}, "400 °C": {"prefactor_THz": 0.89, "log10_of_the_rate_per_second": {"r²SCAN": 3.4, "HSE06": 3.7, "DD-PBE0": 3.7, "HISS": 4.2}, "range_in_decades": 0.7}}}, {"hop": "the vacancy moves", "saddles_on_the_way": 2, "at_the_highest": "a rearrangement on the way", "film's_change": {"furthest_move": "O by 2.42 Å", "move_over_0.5_Å": "25 O, 12 In and 3 Sn", "bonds_broken": "16 In–O and 2 Sn–O", "bonds_made": "15 In–O and 3 Sn–O"}, "saddle": {"its_unstable_mode_moves_most": "In", "moving_O's_metals": "Sn at 2.08 Å (6 O), In at 2.12 Å (5 O), In at 2.38 Å (6 O)", "atoms_within_3.5_Å_of_the_moving_O_xyz": "O 0.00 0.00 0.00; Sn 1.56 1.33 0.33; In -0.32 -1.50 -1.46; In -1.09 -1.22 1.73; O -1.55 0.77 2.09; In -1.96 1.87 0.46; O -1.84 -2.05 -0.06; O 0.21 2.82 -0.07; O 1.91 1.52 -1.75; O 3.05 -0.23 0.07; O 0.74 -1.33 2.69; O 1.39 1.42 2.38; O 1.52 -1.65 -2.38; O -2.17 -0.86 -2.40; In 2.54 -1.48 1.65", "imaginary_wavenumber_cm⁻¹": 66}, "end": {"metals_about_the_emptied_site": "In4"}, "end_over_the_start_eV": {"r²SCAN": 0.39, "HSE06": 0.46, "DD-PBE0": 0.46, "HISS": 0.49}, "barrier_eV": {"r²SCAN": 1.23, "HSE06": 1.3, "DD-PBE0": 1.29, "HISS": 1.38}, "barrier's_range_across_methods": {"eV": 0.14, "percent_of_their_mean": 11}, "zero-point_change_eV": -0.03, "rates": {"100 °C": {"prefactor_THz": 6.1, "log10_of_the_rate_per_second": {"r²SCAN": -3.9, "HSE06": -4.7, "DD-PBE0": -4.7, "HISS": -5.8}, "range_in_decades": 1.9}, "250 °C": {"prefactor_THz": 5.7, "log10_of_the_rate_per_second": {"r²SCAN": 0.9, "HSE06": 0.3, "DD-PBE0": 0.3, "HISS": -0.5}, "range_in_decades": 1.4}, "400 °C": {"prefactor_THz": 5.6, "log10_of_the_rate_per_second": {"r²SCAN": 3.5, "HSE06": 3.0, "DD-PBE0": 3.1, "HISS": 2.4}, "range_in_decades": 1.1}}}, {"hop": "the vacancy moves", "saddles_on_the_way": 2, "film's_change": {"furthest_move": "O by 3.04 Å", "move_over_0.5_Å": "13 O, 5 In and 2 Sn", "bonds_broken": "14 In–O and 2 Sn–O", "bonds_made": "13 In–O and 2 Sn–O"}, "saddle": {"its_unstable_mode_moves_most": "O", "moving_O's_metals": "Sn at 1.98 Å (6 O), In at 2.55 Å (6 O), In at 2.59 Å (5 O), In at 2.61 Å (6 O)", "atoms_within_3.5_Å_of_the_moving_O_xyz": "O 0.00 0.00 0.00; Sn -0.50 -0.03 1.92; In 2.51 -0.41 -0.06; In -2.20 1.10 -0.83; In 0.43 -1.19 -2.28; O 1.84 0.32 -1.99; O 1.03 -1.62 2.12; O 1.59 -2.30 -0.72; O -0.73 2.40 -1.55; O -2.51 0.95 1.22; O -0.36 2.04 2.11; O -0.98 -2.55 -1.91; Sn 1.33 2.24 -2.09; In -2.40 -2.42 -0.44; O -1.87 -1.31 2.60", "imaginary_wavenumber_cm⁻¹": 152}, "end": {"metals_about_the_emptied_site": "In3"}, "end_over_the_start_eV": {"r²SCAN": -0.14, "HSE06": -0.17, "DD-PBE0": -0.17, "HISS": -0.26}, "barrier_eV": {"r²SCAN": 1.36, "HSE06": 1.45, "DD-PBE0": 1.44, "HISS": 1.58}, "barrier's_range_across_methods": {"eV": 0.21, "percent_of_their_mean": 15}, "zero-point_change_eV": -0.03, "rates": {"100 °C": {"prefactor_THz": 1.7, "log10_of_the_rate_per_second": {"r²SCAN": -6.2, "HSE06": -7.3, "DD-PBE0": -7.2, "HISS": -9.1}, "range_in_decades": 2.9}, "250 °C": {"prefactor_THz": 1.6, "log10_of_the_rate_per_second": {"r²SCAN": -1.0, "HSE06": -1.7, "DD-PBE0": -1.7, "HISS": -3.0}, "range_in_decades": 2.1}, "400 °C": {"prefactor_THz": 1.5, "log10_of_the_rate_per_second": {"r²SCAN": 2.0, "HSE06": 1.3, "DD-PBE0": 1.4, "HISS": 0.4}, "range_in_decades": 1.6}}}], "notes": ["At the start, relaxing in HSE06 led to another structure, with a move of 0.6 Å, so that has no value."]}, {"charge": "0", "start": {"vacant_O_site_in_the_perfect_film": {"its_metals_(and_how_many_O_each_has)": "Sn at 2.08 Å (6 O), In at 2.09 Å (6 O), In at 2.12 Å (6 O), In at 2.55 Å (6 O)", "Bader_charge_e": -1.31, "electron's_potential_energy_over_the_mean_at_O_eV": 0.01}, "trapped_electrons": {"of_the_highest_filled_level": "In with 5 O has 17% (and gains 0.52 e), Sn with 5 O has 15% (and gains 0.58 e)", "closest_of_those_metals": "In–Sn at 3.02 Å, against 3.49 in the perfect film"}}, "search": "14 relaxations at neighbouring places, 9 NEBs and 12 saddles", "ionising": "It can give electrons to the conduction band. In r²SCAN the lowest such way found has its top 0.00 eV over the start. That is only an upper bound, and has no rate, since the band lies well over its true edge at this k-point.", "hops": "None with a converged saddle and its electrons trapped all the way was found within about 3.5 eV, which doesn't show that there is none.", "notes": ["The search went on past any minimum in which its electrons stayed on the same two metals, or in the same lone pair of a Sn, Sb or Ge, and counted that as its own site."]}], "note_on_the_runs": "A run of rough relaxations has up to four, with the time of all and the steps of the longest.", "run_times": ["rough r²SCAN relaxations of a search, in our DFT code, 8 runs (154 atoms): 323 to 801 s each on 4 vCPUs (AMD EPYC, Intel Xeon).", "rough r²SCAN bands, with their saddles and descents, in our DFT code, 29 runs (154 atoms): 287 to 4,779 s each on 4 vCPUs (AMD EPYC, Intel Xeon).", "r²SCAN saddle search and single point, in our DFT code, 3 runs (154 atoms): 292 to 660 s each on 8 vCPUs (Intel Xeon).", "single points in HSE06, DD-PBE0, HISS, with the search for lower states, in our DFT code, 6 runs (154 atoms): 36 to 59 s each on one H100.", "HSE06 saddle search and single point, in our DFT code, 3 runs (154 atoms): 28 to 34 s each on one H100.", "r²SCAN relaxation and single point, in our DFT code, 4 runs (154 atoms): 315 to 504 s each on 8 vCPUs (Intel Xeon).", "HSE06 relaxation and single point, in our DFT code, 3 runs (154 atoms): 21 to 30 s each on one H100.", "the whole cell's rough r²SCAN force constants, by finite differences, in our DFT code, 4 runs (154 atoms): 145 to 196 s each on one H100."]}